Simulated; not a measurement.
{"material": "P4₂/mmc PtS(101) on R3m GeTe(11-20)", "family": "junctions of semiconductors and insulators", "design": {"substrate": "GeTe", "film": "PtS", "fit": 1}, "method": "One abrupt interface between two stoichiometric slabs in vacuum, at 0 K, with the film strained to the substrate. Indices are on the axes of each space group's standard setting. Each crystal was relaxed beforehand in r²SCAN+rVV10 in VASP. The learned potential PET-MAD ranked its faces and endings, and with D3 chose the arrangement, and but for magnetic metals and some other magnets set the film's thinning and inner displacements and each slab's far face, which DFT holds as they are. r²SCAN+rVV10 in our DFT code (PAW, 480 eV, dipole correction) relaxed up to 6 Å on each side of the interface, and the same atoms of each slab alone, for up to three pairs of endings. The values are those of the pair with the highest work of separation less the cost of its two cuts, which is the potential's less what the bare slabs gain in DFT. Band edges are those of the unstrained bulk crystals in HSE06, plus any spin–orbit shift, lined up by the atoms' potentials in each slab's middle, and followed to the interface along any field there. The spin–orbit shifts of GeTe are HSE06's own, on that build. They're how far the whole zone's edges move, against the mean potential, when the coupling is turned on. The spin–orbit shifts of PtS are from r²SCAN in VASP.", "check_against_measurements": {"summary": "The valence offsets were compared with published measurements on 103 pairs, whatever face was measured, and the conduction offsets on 40, many of them derived from measured gaps. They were 0.91 and 0.93 eV off (root mean square). Half of the valence offsets were within 0.38 eV, but 19 missed by over 1 eV, and the worst by 3.9 eV. Sorted afterwards, those with a face that is said to be made neutral by a partly filled plane, or with a warning of a field, did no better than predicting no change, and those with a gap of over 6 eV were about 1.2 eV off. The work and the dipole are unchecked. About a fifth of the library was added after this comparison: most of its magnets, ordered alloys and semimetals, every crystal of over 24 atoms, and those with Pr, Nd or a noble gas.", "properties": {"valence offset": {"bar": "missed, with a mean error in a change of 0.92 eV, against a bar of 0.35 and 1.76 for predicting no change", "least_change_taken_as_resolved": "0.95 eV"}, "conduction offset": {"bar": "missed, with a mean error in a change of 0.70 eV, against a bar of 0.35 and 1.42 for predicting no change", "least_change_taken_as_resolved": "0.95 eV"}}}, "known_limit": "Our DFT code often warns that a k-mesh, which is shifted off Γ, lacks the crystal's symmetry. For 107 bulk crystals with that warning, the HSE06 gaps were within 0.1 eV of VASP's. Its effect on the slabs is untested.", "warnings": ["Nothing tests how far the two crystals would react in time, or whether this interface could be grown. Other faces, endings or oxygen contents can give very different values."], "caution": "Some of these results are doubtful; see the notes after them.", "substrate": {"formula": "GeTe", "space_group": "R3m", "lattice_lengths_A": [4.177, 4.177, 10.751], "face": "(11-20)", "cells_in_the_ending": 1, "outer_planes_before_relaxing": "GeTe, GeTe at 2.1 Å", "on_the_relaxed_bare_face": "each element's outermost atom lies at a depth of 0.0 Å for Te and 0.2 Å for Ge", "hse06_gap_eV": 0.6, "r2scan_rvv10_gap_without_spin_orbit_coupling_eV": 0.55, "spin_orbit_coupling_included": true, "bare_ionisation_energy_eV": 4.65, "bare_electron_affinity_eV": 4.05}, "film": {"formula": "PtS", "space_group": "P4_2/mmc", "lattice_lengths_A": [3.476, 3.476, 6.121], "face": "(101)", "cells_in_the_ending": 1, "outer_planes_before_relaxing": "S, Pt₂ at 0.8 Å, S at 1.5 Å", "on_the_relaxed_bare_face": "each element's outermost atom lies at a depth of 0.0 Å for S and 0.7 Å for Pt", "note": "The lattice lengths are the unstrained crystal's, and the bare levels the strained film's.", "hse06_gap_eV": 1.54, "r2scan_rvv10_gap_without_spin_orbit_coupling_eV": 0.8, "spin_orbit_coupling_included": true, "bare_ionisation_energy_eV": 6.01, "bare_electron_affinity_eV": 4.47}, "fit": "3 cells of PtS(101) on 3 of GeTe(11-20), with [10-1] along [1-100], in 77.8 Å² and 162 atoms; the film is strained by +3.1% and +2.8% in the plane and −3.2% along its normal", "values": {"valence_offset_eV": -0.95, "conduction_offset_eV": -0.01, "work_of_separation_J_per_m2": 0.9, "shortest_distance_across_A": 2.48, "interface_dipole_eV": 0.41, "alignment": "between types I and II, as the two conduction edges are nearly level"}, "standard_errors": {}, "definitions": {"valence_offset_eV": "The film's valence edge less the substrate's.", "conduction_offset_eV": "The film's conduction edge less the substrate's.", "work_of_separation_J_per_m2": "The energy to part the interface into two relaxed slabs, with the film still strained.", "shortest_distance_across_A": "The shortest distance between an atom of the substrate and one of the film.", "interface_dipole_eV": "How far joining raises the film's levels against the substrate's, from where a common vacuum level puts them."}, "search": ["the learned potential PET-MAD, with D3's dispersion, relaxed 32 placings, and has a work of separation of 1.11 J/m² for this one", "GeTe ends, before relaxing and in one cell of its face, in GeTe, GeTe at 2.1 Å", "PtS ends, before relaxing and in one cell of its face, in S, Pt₂ at 0.8 Å, S at 1.5 Å"], "other_endings": [], "bonding": "shortest distance across 2.48 Å (Pt–Ge, the film's atom first); contacts within 1.17 times their covalent radii and 0.7 Å of both atoms' shortest: Pt–Ge 3.9 per nm² at 2.48–2.65 Å, S–Ge 1.3 per nm² at 2.53 Å, Pt–Te 1.3 per nm² at 2.64 Å, S–Te 1.3 per nm² at 2.68 Å", "structure": {"cell_A": [[-4.039, 6.002, 0.0], [-8.92, -6.002, 0.0], [0.0, 0.0, 60.48]], "symbols": "Ge Te Ge Te Ge Te Ge Te Ge Te Ge Te Ge Te Ge Te Ge Te Ge Te Ge Te Ge Te Ge Te Ge Te Ge Te Ge Te Ge Te Ge Te Ge Te Ge Te Ge Te Ge Te Ge Te Ge Te Ge Te Ge Te Ge Te Ge Te Ge Te Ge Te Ge Te Ge Te Ge Te S Pt Pt S S Pt Pt S S Pt Pt S S Pt Pt S S Pt Pt S S Pt Pt S S Pt Pt S S Pt Pt S S Pt Pt S S Pt Pt S S Pt Pt S S Pt Pt S S Pt Pt S S Pt Pt S S Pt Pt S S Pt Pt S S Pt Pt S S Pt Pt S S Pt Pt S S Pt Pt S S Pt Pt S S Pt Pt S S Pt Pt S S Pt Pt S", "substrate_atoms": 66, "positions_from_the_learned_potential_A": [[-0.3, 0.07, 8.14], [-4.53, 2.76, 7.87], [-6.56, 2.94, 9.75], [-2.52, -0.22, 9.95], [-0.09, 0.08, 12.22], [-4.5, 2.79, 12.14], [-6.36, 2.99, 14.2], [-2.47, -0.21, 14.2], [-4.06, 5.99, 16.29], [-4.49, 2.79, 16.29], [-6.36, 2.99, 18.38], [-2.47, -0.21, 18.38], [-4.06, 5.99, 20.47], [-4.49, 2.79, 20.47], [-6.36, 2.99, 22.56], [-2.47, -0.21, 22.56], [-12.94, -0.01, 24.75], [-4.45, 2.84, 24.56], [-6.56, 3.09, 26.92], [-2.48, -0.1, 26.82], [-3.72, 5.42, 29.54], [-4.6, 2.91, 28.92], [-8.94, 0.07, 8.14], [-9.13, -3.24, 7.87], [-2.24, 2.94, 9.75], [-11.16, -0.22, 9.95], [-8.73, 0.08, 12.22], [-9.1, -3.21, 12.14], [-2.04, 2.99, 14.2], [-11.11, -0.21, 14.2], [-8.66, -0.01, 16.29], [-9.09, -3.21, 16.29], [-2.04, 2.99, 18.38], [-11.11, -0.21, 18.38], [-8.66, -0.01, 20.47], [-9.09, -3.21, 20.47], [-2.04, 2.99, 22.56], [-11.11, -0.21, 22.56], [-8.74, -0.01, 24.73], [-9.07, -3.17, 24.62], [-10.93, -2.92, 26.75], [-11.02, -0.11, 26.8], [-9.5, -0.42, 29.73], [-8.8, -3.04, 28.53], [-4.62, 0.07, 8.14], [-8.85, 2.76, 7.87], [-6.84, -3.07, 9.75], [-6.84, -0.22, 9.95], [-4.41, 0.08, 12.22], [-4.78, -3.21, 12.14], [-6.64, -3.01, 14.2], [-6.79, -0.21, 14.2], [-4.34, -0.01, 16.29], [-8.81, 2.79, 16.29], [-6.64, -3.01, 18.38], [-6.79, -0.21, 18.38], [-4.34, -0.01, 20.47], [-4.77, -3.21, 20.47], [-6.64, -3.01, 22.56], [-6.79, -0.21, 22.56], [-4.46, 0.08, 24.8], [-4.74, -3.18, 24.59], [-6.5, -2.78, 26.76], [-6.79, -0.04, 26.69], [-4.52, -0.14, 28.66], [-4.65, -2.97, 28.71], [-5.18, 2.64, 52.61], [-7.42, 2.76, 51.95], [-3.98, 0.85, 51.92], [-2.69, -1.07, 51.43], [-4.15, 1.12, 49.71], [-6.4, 1.25, 49.1], [-2.9, -0.75, 49.13], [-5.69, 3.39, 48.47], [-3.13, -0.41, 46.85], [-5.38, -0.27, 46.19], [-5.91, 3.73, 46.19], [-4.66, 1.87, 45.53], [-6.18, 4.13, 43.93], [-4.4, -1.73, 43.27], [-4.93, 2.27, 43.26], [-3.68, 0.41, 42.6], [-5.2, 2.67, 41.0], [-7.45, 2.81, 40.34], [-3.94, 0.81, 40.34], [-2.69, -1.06, 39.68], [-4.21, 1.2, 38.07], [-6.47, 1.34, 37.41], [-2.96, -0.66, 37.41], [-5.75, 3.48, 36.75], [-3.18, -0.32, 35.13], [-5.43, -0.19, 34.48], [-5.94, 3.82, 34.47], [-4.73, 1.94, 33.79], [-6.18, 4.15, 32.19], [-4.45, -1.69, 31.72], [-4.9, 2.3, 31.49], [-3.72, 0.38, 30.96], [-8.16, 0.64, 52.61], [-10.4, 0.76, 51.95], [-6.95, -1.15, 51.92], [-5.66, -3.07, 51.43], [-7.13, -0.88, 49.71], [-9.38, -0.75, 49.1], [-5.87, -2.75, 49.13], [-8.66, 1.39, 48.47], [-6.1, -2.41, 46.85], [-8.36, -2.27, 46.19], [-8.89, 1.73, 46.19], [-7.64, -0.13, 45.53], [-9.16, 2.13, 43.93], [-7.37, -3.73, 43.27], [-7.9, 0.27, 43.26], [-6.65, -1.59, 42.6], [-8.17, 0.67, 41.0], [-10.43, 0.81, 40.34], [-6.92, -1.19, 40.34], [-5.67, -3.06, 39.68], [-7.19, -0.8, 38.07], [-9.44, -0.66, 37.41], [-5.93, -2.66, 37.41], [-8.72, 1.48, 36.75], [-6.18, -2.31, 35.14], [-8.43, -2.17, 34.48], [-8.97, 1.81, 34.49], [-7.68, -0.02, 33.87], [-9.26, 2.16, 32.23], [-7.47, -3.57, 31.71], [-8.04, 0.24, 31.54], [-6.68, -1.51, 30.97], [-11.13, -1.36, 52.61], [-4.45, 4.76, 51.95], [-9.93, -3.15, 51.92], [-8.64, -5.07, 51.43], [-10.1, -2.88, 49.71], [-3.43, 3.25, 49.1], [-8.85, -4.75, 49.13], [-11.63, -0.61, 48.47], [-9.08, -4.41, 46.85], [-2.41, 1.73, 46.19], [-11.86, -0.27, 46.19], [-10.61, -2.13, 45.53], [-12.13, 0.13, 43.93], [-1.43, 0.27, 43.27], [-10.88, -1.73, 43.26], [-9.62, -3.59, 42.6], [-11.15, -1.33, 41.0], [-4.48, 4.81, 40.34], [-9.89, -3.19, 40.34], [-8.64, -5.06, 39.68], [-10.16, -2.8, 38.07], [-3.49, 3.34, 37.41], [-8.91, -4.66, 37.41], [-11.69, -0.52, 36.75], [-9.15, -4.3, 35.14], [-2.47, 1.81, 34.44], [-11.94, -0.18, 34.5], [-10.69, -2.04, 33.8], [-12.2, 0.29, 32.27], [-1.46, 0.33, 31.55], [-11.01, -1.5, 31.41], [-9.75, -3.43, 30.95]], "relaxed_positions_A": [[-0.3, 0.07, 8.14], [-4.53, 2.76, 7.87], [-6.56, 2.94, 9.75], [-2.52, -0.22, 9.95], [-0.09, 0.08, 12.22], [-4.5, 2.79, 12.14], [-6.36, 2.99, 14.2], [-2.47, -0.21, 14.2], [-4.06, 5.99, 16.29], [-4.49, 2.79, 16.29], [-6.36, 2.99, 18.38], [-2.47, -0.21, 18.38], [-4.06, 5.99, 20.47], [-4.49, 2.79, 20.47], [-6.36, 2.99, 22.56], [-2.47, -0.21, 22.56], [-12.95, -0.02, 24.68], [-4.46, 2.86, 24.59], [-6.54, 3.09, 26.87], [-2.46, -0.09, 26.8], [-3.64, 5.37, 29.42], [-4.62, 2.87, 28.89], [-8.94, 0.07, 8.14], [-9.13, -3.24, 7.87], [-2.24, 2.94, 9.75], [-11.16, -0.22, 9.95], [-8.73, 0.08, 12.22], [-9.1, -3.21, 12.14], [-2.04, 2.99, 14.2], [-11.11, -0.21, 14.2], [-8.66, -0.01, 16.29], [-9.09, -3.21, 16.29], [-2.04, 2.99, 18.38], [-11.11, -0.21, 18.38], [-8.66, -0.01, 20.47], [-9.09, -3.21, 20.47], [-2.04, 2.99, 22.56], [-11.11, -0.21, 22.56], [-8.66, -0.02, 24.65], [-9.08, -3.19, 24.6], [-10.88, -2.99, 26.72], [-11.02, -0.2, 26.94], [-9.47, -0.59, 29.55], [-8.69, -3.16, 28.46], [-4.62, 0.07, 8.14], [-8.85, 2.76, 7.87], [-6.84, -3.07, 9.75], [-6.84, -0.22, 9.95], [-4.41, 0.08, 12.22], [-4.78, -3.21, 12.14], [-6.64, -3.01, 14.2], [-6.79, -0.21, 14.2], [-4.34, -0.01, 16.29], [-8.81, 2.79, 16.29], [-6.64, -3.01, 18.38], [-6.79, -0.21, 18.38], [-4.34, -0.01, 20.47], [-4.77, -3.21, 20.47], [-6.64, -3.01, 22.56], [-6.79, -0.21, 22.56], [-4.41, 0.08, 24.77], [-4.72, -3.17, 24.56], [-6.44, -2.74, 26.75], [-6.8, -0.03, 26.69], [-4.53, -0.17, 28.6], [-4.61, -3.02, 28.68], [-5.22, 2.66, 52.58], [-7.46, 2.77, 51.92], [-4.02, 0.87, 51.9], [-2.72, -1.05, 51.4], [-4.19, 1.14, 49.68], [-6.44, 1.27, 49.07], [-2.94, -0.73, 49.1], [-5.72, 3.41, 48.44], [-3.17, -0.39, 46.83], [-5.42, -0.25, 46.17], [-5.95, 3.75, 46.17], [-4.7, 1.89, 45.5], [-6.22, 4.15, 43.9], [-4.44, -1.72, 43.24], [-4.96, 2.29, 43.24], [-3.71, 0.42, 42.58], [-5.24, 2.68, 40.97], [-7.49, 2.82, 40.31], [-3.98, 0.82, 40.31], [-2.73, -1.04, 39.65], [-4.25, 1.22, 38.05], [-6.5, 1.36, 37.39], [-3.0, -0.64, 37.39], [-5.78, 3.5, 36.72], [-3.21, -0.3, 35.1], [-5.47, -0.18, 34.43], [-5.98, 3.84, 34.44], [-4.76, 1.96, 33.76], [-6.21, 4.17, 32.17], [-4.5, -1.66, 31.7], [-4.91, 2.33, 31.46], [-3.74, 0.4, 30.93], [-8.19, 0.65, 52.58], [-10.43, 0.77, 51.92], [-6.99, -1.13, 51.9], [-5.7, -3.05, 51.4], [-7.16, -0.87, 49.68], [-9.41, -0.73, 49.07], [-5.91, -2.73, 49.1], [-8.7, 1.41, 48.44], [-6.14, -2.39, 46.83], [-8.39, -2.25, 46.17], [-8.92, 1.75, 46.17], [-7.67, -0.11, 45.5], [-9.19, 2.15, 43.9], [-7.41, -3.72, 43.24], [-7.94, 0.29, 43.24], [-6.69, -1.58, 42.58], [-8.21, 0.68, 40.97], [-10.46, 0.82, 40.31], [-6.95, -1.18, 40.31], [-5.7, -3.04, 39.65], [-7.22, -0.78, 38.05], [-9.48, -0.64, 37.39], [-5.97, -2.64, 37.39], [-8.76, 1.5, 36.72], [-6.21, -2.31, 35.11], [-8.45, -2.16, 34.43], [-9.0, 1.81, 34.44], [-7.72, -0.02, 33.79], [-9.29, 2.16, 32.19], [-7.5, -3.58, 31.68], [-8.11, 0.19, 31.47], [-6.72, -1.52, 30.91], [-11.17, -1.35, 52.58], [-4.49, 4.77, 51.92], [-9.96, -3.13, 51.9], [-8.67, -5.05, 51.4], [-10.14, -2.87, 49.68], [-3.47, 3.27, 49.07], [-8.88, -4.73, 49.1], [-11.67, -0.59, 48.44], [-9.11, -4.39, 46.83], [-2.45, 1.75, 46.17], [-11.9, -0.25, 46.17], [-10.65, -2.11, 45.5], [-12.17, 0.15, 43.9], [-1.46, 0.29, 43.24], [-10.91, -1.71, 43.24], [-9.66, -3.58, 42.58], [-11.18, -1.32, 40.97], [-4.52, 4.82, 40.31], [-9.93, -3.18, 40.31], [-8.68, -5.04, 39.65], [-10.2, -2.78, 38.05], [-3.53, 3.36, 37.39], [-8.94, -4.64, 37.39], [-11.73, -0.5, 36.72], [-9.18, -4.29, 35.11], [-2.51, 1.83, 34.43], [-11.96, -0.16, 34.46], [-10.72, -2.03, 33.76], [-12.21, 0.27, 32.23], [-1.51, 0.35, 31.56], [-10.97, -1.52, 31.35], [-9.76, -3.46, 30.9]], "largest_force_eV_per_A": 0.067}, "notes_on_the_results": {"warnings": ["The joined cell has rearranged, moving an atom of Ge in GeTe by 1.2 Å, and another search could end elsewhere.", "The crystals have begun to react or mix, and the values include that. These atoms have lost at least half of their shortest bonds to their own crystal, and are bonded to the other: 1 Ge of GeTe (from Te to Pt).", "The comparison with measurements had no search of the whole zone, and took every spin–orbit shift from r²SCAN, so it doesn't test how the edges of GeTe are found here."]}, "run_times": ["structure search with the learned potential PET-MAD and D3 (162 atoms): 357 s on 16 vCPUs (AMD EPYC).", "r²SCAN+rVV10 potentials and edges of a bulk crystal in our DFT code, 2 runs (2 to 4 atoms): 8 to 11 s each on 16 vCPUs (AMD EPYC, Intel Xeon).", "HSE06 band edges of a bulk crystal in our DFT code, 2 runs (2 to 4 atoms): 8 to 11 s each on 16 vCPUs (AMD EPYC, Intel Xeon).", "r²SCAN+rVV10 relaxation of a slab in our DFT code, 3 runs (66 to 162 atoms): 41 to 596 s each on 16 vCPUs (AMD EPYC, Intel Xeon).", "r²SCAN+rVV10 single point of a slab in our DFT code, 3 runs (66 to 162 atoms): 100 to 341 s each on 16 vCPUs (Intel Xeon).", "HSE06 band edges of GeTe, at listed points and over the zone, in our DFT code (2 atoms): 11 s on 16 vCPUs (AMD EPYC).", "HSE06 band edges of GeTe over the zone, without and with spin–orbit coupling, each started from r²SCAN, in our DFT code (2 atoms): 110 s on 16 vCPUs (Intel Xeon).", "HSE06 band edges of PtS, at listed points and over the zone, in our DFT code (4 atoms): 7 s on 16 vCPUs (AMD EPYC)."]}